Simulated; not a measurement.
{"series": "The cleavage of diamond-cubic crystals on (1 1 1), with P on their sites, 1 in 4 cells", "what_changes": "the crystal", "about": "These values are gathered from the members' own records, and the series may have further members that aren't given here. A pair of members is compared in the methods that have both. The methods disagree on it if two put it in opposite orders, each by more than any stated margin, and it's otherwise too close to tell if one is within that margin. Signs are counted likewise. A percentage is null where the mean size is within the margin. Agreement between methods doesn't show that they're right.", "quantities": [{"quantity": "the change in the relaxed work of separation, in eV for each guest"}, {"quantity": "the change in the peak of the rigid traction, in per cent", "methods_and_checks": ["The work of separation is the energy to part the crystal at a cut, per unit area, and so is the sum of the two new faces' energies. The rigid one moves the two sides apart with no atom relaxed, and the traction is its slope with the opening. The relaxed work's change for each guest is the guest's energy on the new face less that in the crystal, which is the segregation energy in Rice and Wang's theory of embrittlement. A negative one weakens the crystal. The number of guests is fixed, as in a fast fracture, and every cell is neutral. r²SCAN relaxed a member in VASP 6.6.1 (a patched build), and any other functional is a single point on its structures, strained to its own lattice but for HSE06 and r²SCAN+rVV10. Values of this sort haven't been checked against measurements."], "agreement": {"margin": 1.0, "all methods": {"on_each_pair's_order": {"agree": 0, "disagree": 0, "too_close_to_tell": 1}}, "PBEsol against r2SCAN": {"on_each_pair's_order": {"agree": 0, "disagree": 0, "too_close_to_tell": 1}, "mean_difference": 2.95, "mean_absolute_difference_as_percent_of_the_mean_size": 21.9}, "r2SCAN+rVV10 against r2SCAN": {"on_each_pair's_order": {"agree": 0, "disagree": 0, "too_close_to_tell": 1}, "mean_difference": 0.55, "mean_absolute_difference_as_percent_of_the_mean_size": 4.1}}}]}